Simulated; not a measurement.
{"material": "amorphous Ge₂₈Te₇₂", "family": "chalcogenide glasses", "design": {"Ge": 28, "As": 0, "Sb": 0, "Si": 0, "Ga": 0, "chalcogens": {"Te": 100}}, "nominal_atomic_percent": {"Ge": 28, "Te": 72.0}, "method": "One small cell of this glass, which a learned potential quenched from the melt. r²SCAN-D3 in the DFT code relaxed the atoms without spin, in a cell whose volume the potential had set, and HSE06 was run on the result. A gap lies between a cell's highest filled and lowest empty levels at Γ. The gap without tail states leaves about four orbitals per hundred atoms out of each band. The formation energy is from the elements' crystals, with no correction. The quench is many orders of magnitude faster than any real melt's, and the glass has no hydrogen or pores, so a deposited film may be denser or lighter. This composition may crystallise or unmix when it is really melted. In tests r²SCAN-D3 lowered the potential's resting cells by 20 to 75 meV/atom, so the potential's structures are approximate.", "check_against_measurements": "None of these values has been checked against measurements.", "atoms_in_the_cell": {"Ge": 22, "Te": 57}, "shows_crystalline_order": false, "formation_energy_ev_per_atom": 0.052, "r2scan_gap_ev": 0.444, "r2scan_gap_without_tail_states_ev": 1.032, "hse06_gap_ev": 0.694, "hse06_gap_without_tail_states_ev": 1.371, "relaxation": {"converged": true, "steps": 21, "energy_change_ev": -3.049, "largest_force_left_ev_per_angstrom": 0.034}, "structure_from_the_learned_potential": {"cubic_cell_side_angstrom": 14.041, "positions_angstrom": {"Ge": [[6.791, 12.649, 6.896], [0.524, 1.499, 5.777], [2.672, 12.285, 7.205], [8.946, 4.437, 12.101], [13.924, 11.529, 5.247], [5.138, 11.729, 10.709], [7.41, 0.997, 11.17], [8.808, 6.595, 6.248], [12.385, 13.658, 12.274], [0.929, 4.289, 8.666], [11.14, 1.659, 12.913], [8.531, 3.484, 8.095], [6.788, 3.288, 4.104], [5.873, 13.534, 3.228], [7.862, 10.233, 4.227], [0.88, 12.312, 10.423], [12.45, 0.917, 4.53], [2.733, 4.813, 5.354], [2.3, 2.168, 11.912], [12.161, 4.603, 6.101], [9.453, 6.84, 2.908], [8.108, 7.603, 13.509]], "Te": [[5.296, 0.864, 7.182], [4.88, 0.259, 11.131], [6.773, 4.635, 6.496], [11.524, 11.491, 13.439], [3.057, 10.444, 11.81], [13.179, 2.494, 7.955], [9.453, 1.186, 7.299], [12.43, 2.787, 0.864], [3.402, 10.56, 1.583], [6.448, 9.59, 13.679], [0.125, 7.571, 13.747], [12.309, 13.281, 9.632], [7.506, 11.08, 11.593], [0.753, 3.58, 4.144], [2.805, 8.427, 9.92], [10.276, 8.421, 0.903], [8.958, 6.968, 11.153], [11.639, 12.747, 5.643], [11.221, 10.692, 9.454], [3.297, 3.805, 7.707], [4.654, 13.416, 0.948], [11.843, 6.104, 0.053], [12.735, 0.284, 1.985], [6.781, 5.417, 0.305], [13.581, 9.742, 3.358], [4.455, 5.963, 12.622], [7.728, 8.492, 7.819], [2.092, 0.146, 8.923], [5.3, 7.224, 10.334], [1.915, 7.238, 5.839], [0.746, 10.493, 7.51], [0.017, 6.596, 7.745], [5.437, 2.124, 0.511], [11.286, 7.127, 4.725], [9.198, 10.428, 6.507], [7.018, 3.495, 10.312], [5.455, 11.322, 4.583], [8.667, 1.004, 13.503], [0.733, 11.171, 1.301], [8.99, 4.388, 2.099], [7.13, 7.772, 3.707], [8.493, 13.412, 9.383], [10.403, 5.366, 8.168], [2.86, 3.06, 0.357], [9.109, 11.416, 2.27], [1.92, 13.168, 4.671], [11.1, 3.248, 10.896], [3.554, 7.698, 2.433], [0.928, 13.864, 12.771], [10.502, 2.726, 4.762], [12.704, 9.746, 11.612], [4.619, 1.47, 4.558], [4.633, 4.943, 3.502], [8.444, 13.952, 3.239], [1.274, 6.268, 1.893], [4.993, 10.989, 8.168], [0.915, 4.397, 11.247]]}}, "structure_relaxed_by_dft": {"cubic_cell_side_angstrom": 14.041, "positions_angstrom": {"Ge": [[6.747, 12.702, 7.018], [0.803, 1.659, 5.817], [2.49, 12.027, 7.411], [8.961, 4.278, 12.181], [13.878, 11.518, 5.329], [4.959, 11.596, 10.549], [7.329, 0.701, 11.163], [8.868, 6.464, 6.094], [12.382, 13.598, 12.437], [0.877, 4.193, 8.629], [11.053, 1.561, 12.972], [8.381, 3.43, 8.048], [6.628, 3.456, 4.313], [6.04, 13.672, 3.251], [8.024, 10.396, 4.09], [0.742, 12.066, 10.658], [12.654, 1.028, 4.67], [2.644, 4.931, 5.296], [3.444, 3.598, 11.532], [12.266, 4.543, 6.108], [9.594, 7.015, 2.902], [8.027, 7.42, 13.262]], "Te": [[5.145, 0.759, 7.456], [4.687, 0.2, 10.784], [6.487, 4.649, 6.731], [11.511, 11.445, 13.675], [3.077, 10.427, 11.967], [13.129, 2.453, 7.837], [9.311, 1.185, 7.03], [12.293, 2.599, 0.989], [3.207, 10.846, 1.659], [6.5, 9.473, 13.628], [0.713, 6.703, 13.644], [12.197, 13.174, 9.84], [7.366, 10.934, 11.42], [0.562, 3.795, 4.203], [2.247, 8.545, 10.057], [10.258, 8.205, 0.638], [8.884, 6.712, 10.927], [11.865, 13.032, 6.094], [11.019, 10.617, 9.872], [3.222, 3.812, 7.607], [4.982, 13.663, 0.834], [12.192, 5.994, 0.192], [12.757, 0.139, 2.184], [6.825, 5.505, 0.62], [13.39, 9.859, 3.366], [4.32, 6.044, 12.337], [8.051, 8.634, 7.577], [1.947, 13.93, 9.1], [4.714, 7.337, 9.932], [1.953, 7.398, 5.782], [0.53, 10.28, 7.568], [0.165, 6.621, 7.801], [5.605, 2.296, 0.329], [11.396, 7.111, 4.72], [9.537, 10.512, 6.256], [7.121, 3.262, 10.396], [5.554, 11.329, 4.371], [8.624, 0.638, 13.484], [0.49, 11.051, 1.13], [9.101, 4.636, 1.99], [7.24, 7.967, 3.567], [8.393, 13.303, 9.225], [10.319, 5.213, 8.145], [3.055, 3.33, 0.145], [8.784, 11.608, 1.915], [2.174, 12.631, 4.888], [11.119, 3.203, 11.002], [3.668, 8.176, 2.55], [0.876, 13.842, 12.743], [10.549, 2.727, 4.772], [12.622, 9.669, 11.849], [4.749, 1.42, 4.716], [4.532, 4.976, 3.478], [8.651, 14.007, 3.247], [1.238, 6.98, 2.367], [4.83, 10.805, 7.996], [0.82, 4.195, 11.18]]}}, "run_times": ["a learned potential's quench at 0.5 K/ps in LAMMPS, 4 melts to a run, 4 runs (400 atoms): 4,784 to 4,905 s each on 4 vCPUs (AMD EPYC).", "a learned potential's quench of 6 small cells in LAMMPS (79 atoms): 164 s on 4 vCPUs (AMD EPYC).", "r²SCAN-D3 relaxation, 6 runs (79 to 81 atoms): 279 to 369 s each on 16 vCPUs (Intel Xeon).", "r²SCAN-D3 single point, 6 runs (79 to 81 atoms): 12 to 25 s each on 16 vCPUs (AMD EPYC, Intel Xeon).", "HSE06 single point, 6 runs (79 to 81 atoms): 42 to 66 s each on 16 vCPUs (Intel Xeon)."]}